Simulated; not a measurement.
{"formula": "Ra3SrZn2W2O12", "space_group": "R3m", "property": "band gap", "method": {"name": "HSE06, without phonons or spin–orbit coupling, but for the values that name the coupling", "program": "dft"}, "notes": ["Whether the gap is direct is left open, since the calculated cell is nearly 2 copies of a smaller one, whose bands it folds together.", "The change that spin–orbit coupling makes to the gap is from HSE06 made self-consistent with it.", "The remaining notes are on the crystal's structure and ground state.", "Nearly all the compounds of Ra from which the hull is built are copies of like elements' compounds, so a missing competing phase is likelier than usual."], "structure": {"cell": {"a": 5.784, "c": 28.283}, "sites": [["Ra", "3a", 0, 0, 0], ["Ra", "3a", 0, 0, 0.2499], ["Ra", "3a", 0, 0, 0.4997], ["Sr", "3a", 0, 0, 0.7496], ["Zn", "3a", 0, 0, 0.3754], ["Zn", "3a", 0, 0, 0.8739], ["W", "3a", 0, 0, 0.1236], ["W", "3a", 0, 0, 0.6263], ["O", "9b", 0.1571, 0.8429, 0.5864], ["O", "9b", 0.1578, 0.8422, 0.0849], ["O", "9b", 0.174, 0.826, 0.8293], ["O", "9b", 0.1775, 0.8225, 0.333]], "relaxed_in": "r²SCAN", "starting_structure": "a guess, made by putting other elements into another crystal's structure, with its cell estimated from like compounds, by learned potentials and a fit to DFT's volumes"}, "values": {"band_gap_eV": 4.47, "gap_type": null, "least_direct_gap_eV": null, "band_gap_with_spin_orbit_eV": 4.36}, "ground_state": {"method": "r²SCAN", "program": "dft", "energy_above_hull_meV_per_atom": 31, "band_gap_eV": 3.42, "band_gap_with_spin_orbit_eV": 3.33, "magnetic_order": "none"}, "notes_on_the_results": {"on_the_method": {"known_error": "In our tests on 35 oxides of early transition metals to which it gave over 4 eV, HSE06's gap was always wider than the measured one, mostly an edge of absorption, by 1.0 eV on average."}}, "run_times": {"this_property": ["HSE06 single point with band energies (20 atoms, 25 k-points, bands at 5 k-points): 52 s on 32 vCPUs (Intel Xeon).", "HSE06 single point with band energies (20 atoms, 16 k-points, bands at 1 k-point): 38 s on 16 vCPUs (Intel Xeon).", "HSE06+SOC single point with band energies (20 atoms, 16 k-points, bands at 1 k-point): 8.2 min on 32 vCPUs (Intel Xeon).", "Together these used 5.0 vCPU-hours."]}}